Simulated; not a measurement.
{"material": "Cmcm TiSi₂(010) on I4/mmm SrO₂(001)", "family": "metals on semiconductors and insulators", "design": {"substrate": "SrO2", "film": "TiSi2 Cmcm", "fit": 1}, "method": "One abrupt interface between two stoichiometric slabs in vacuum, at 0 K, with the film strained to the substrate. Indices are on the axes of each space group's standard setting. Each crystal was relaxed beforehand in r²SCAN+rVV10 in VASP. The learned potential PET-MAD ranked its faces and endings, and with D3 chose the arrangement, and but for magnetic metals and some other magnets set the film's thinning and inner displacements and each slab's far face, which DFT holds as they are. r²SCAN+rVV10 in our DFT code (PAW, 480 eV, dipole correction) relaxed up to 6 Å on each side of the interface, and the same atoms of each slab alone, for up to three pairs of endings. The values are those of the pair with the highest work of separation less the cost of its two cuts, which is the potential's less what the bare slabs gain in DFT. Band edges are those of the unstrained bulk crystals in HSE06, plus any spin–orbit shift from r²SCAN in VASP, lined up by the atoms' potentials in each slab's middle, and followed to the interface along any field there.", "check_against_measurements": {"summary": "The barriers were compared with published measurements on 249 pairs, whatever face was measured and with a pair's two barriers related by its measured gap, and were 0.45 eV off for electrons and 0.53 for holes (root mean square), with the largest misses on wide gaps. Their differences between two substrates under one metal beat predicting none, though for electrons only narrowly without the gaps of over 5 eV, but those between two metals on one substrate didn't: they were 0.44 eV off against 0.38, though 70% of those measured at 0.2 eV or more had the right sign. The works were compared with those of 62 pairs, mostly from liquid drops on ceramics or glass and then raised by 28% (the median by which the solid metals' calculated surface energies exceed their liquids' measured surface tensions), and were 0.76 J/m² too high on average, most of all on nitrides, SiC and diamond, and their differences were worse than predicting none (1.04 against 0.54 J/m²). The dipole is unchecked. Where two metals' barriers were calculated to differ by 0.65 eV or more, the measured difference was typically a third of that, so a ranking of metals is the calculation's, and may not hold in real contacts. The 25 electron barriers that were calculated at 0.6 eV or less, with 1.5 eV or more for holes, were 0.5 eV too low on average. About a fifth of the library was added after this comparison: most of its magnets, ordered alloys and semimetals, every crystal of over 24 atoms, and those with Pr, Nd or a noble gas. Eleven electron barriers with those metals, seven of them Cr's, were then 0.77 eV off, or 0.43 without Cr on BN, which was 2.2 eV too low. Three more were stopped unfinished.", "properties": {"electron barrier": {"bar": "missed, with an error in a change of substrate of 0.63 eV, against a bar of 0.40 and 1.31 for predicting no change", "least_change_taken_as_resolved": "0.65 eV"}, "hole barrier": {"bar": "missed, with an error in a change of substrate of 0.80 eV, against a bar of 0.40 and 1.71 for predicting no change", "least_change_taken_as_resolved": "0.8 eV"}}, "failed": {"a barrier's change between two metals on one substrate": "an error of 0.44 eV, against a bar of 0.40 and 0.38 for predicting no change", "work of separation": "an error in a change of 1.04 J/m², against a bar of 0.45 and 0.54 for predicting no change"}}, "known_limit": "Against measurements of liquid metals on crystals with a gap, this method's works of separation did worse than predicting no change. They are those of ideal, clean faces, and can be many times the measured ones, above all on diamond, SiC and nitrides. Our DFT code often warns that a k-mesh, which is shifted off Γ, lacks the crystal's symmetry. For 107 bulk crystals with that warning, the HSE06 gaps were within 0.1 eV of VASP's. Its effect on the slabs is untested.", "warnings": ["Nothing tests how far the two crystals would react in time, or whether this interface could be grown. Other faces, endings or oxygen contents can give very different values."], "caution": "Some of these results are doubtful; see the notes after them.", "substrate": {"formula": "SrO2", "space_group": "I4/mmm", "lattice_lengths_A": [3.532, 3.532, 6.64], "face": "(001)", "cells_in_the_ending": 1, "outer_planes_before_relaxing": "O, Sr at 0.7 Å, O at 1.5 Å", "on_the_relaxed_bare_face": "each element's outermost atom lies at a depth of 0.0 Å for O and 0.8 Å for Sr", "hse06_gap_eV": 4.7, "r2scan_rvv10_gap_without_spin_orbit_coupling_eV": 3.46, "spin_orbit_coupling_included": true, "bare_ionisation_energy_eV": 5.97, "bare_electron_affinity_eV": 1.27}, "film": {"formula": "TiSi2", "space_group": "Cmcm", "lattice_lengths_A": [3.522, 13.501, 3.563], "face": "(010)", "cells_in_the_ending": 1, "outer_planes_before_relaxing": "Ti, Si at 0.6 Å, Si at 2.2 Å, Ti at 2.8 Å", "on_the_relaxed_bare_face": "each element's outermost atom lies at a depth of 0.0 Å for Ti and 0.1 Å for Si", "note": "The lattice lengths are the unstrained crystal's, and the bare levels the strained film's.", "bare_work_function_eV": 3.73}, "fit": "1 cell of TiSi₂(010) on 1 of SrO₂(001), with [001] along [100], in 12.5 Å² and 30 atoms; the film is strained by +0.3% and −0.9% in the plane and +0.1% along its normal", "values": {"electron_barrier_eV": 3.85, "hole_barrier_eV": 0.85, "work_of_separation_J_per_m2": 4.53, "shortest_distance_across_A": 1.67, "interface_dipole_eV": -1.4}, "standard_errors": {"electron_barrier_eV": 0.2, "hole_barrier_eV": 0.2, "interface_dipole_eV": 0.2}, "definitions": {"electron_barrier_eV": "The substrate's conduction edge less the Fermi level.", "hole_barrier_eV": "The Fermi level less the substrate's valence edge.", "work_of_separation_J_per_m2": "The energy to part the interface into two relaxed slabs, with the film still strained.", "shortest_distance_across_A": "The shortest distance between an atom of the substrate and one of the film.", "interface_dipole_eV": "How far joining raises the film's levels against the substrate's, from where a common vacuum level puts them.", "standard_errors": "Rough allowances for tied endings, a field in a slab, charge in r²SCAN's bands or a semimetal's gap on the k-mesh. They aren't statistical, and leave out the method's own error."}, "search": ["the learned potential PET-MAD, with D3's dispersion, relaxed 30 placings of 3 pairs of endings, and has a work of separation of 4.54 J/m² for this one", "SrO₂ ends, before relaxing and in one cell of its face, in O, Sr at 0.7 Å, O at 1.5 Å", "TiSi₂ ends, before relaxing and in one cell of its face, in Ti, Si at 0.6 Å, Si at 2.2 Å, Ti at 2.8 Å"], "other_endings": ["in the same DFT with TiSi₂ ending in Si₂, Ti at 2.0 Å, Si at 2.6 Å, which ranks 0.64 J/m² behind: electron barrier 3.89 eV, hole barrier 0.81 eV, dipole +0.15 eV and work of separation 3.88 J/m², with a bare work function of 5.31 eV for TiSi₂ and Si–O nearest across (its joined cell's furthest atom, of O, moved 3.06 Å; less sure, for charge in r²SCAN's own bands, a rearranged joined cell and the start of a reaction or of mixing)", "in the same DFT with TiSi₂ ending in Si, Ti at 0.6 Å, Si₂ at 2.6 Å, which ranks 0.67 J/m² behind: electron barrier 3.86 eV, hole barrier 0.84 eV, dipole −0.89 eV and work of separation 3.72 J/m², with a bare work function of 4.24 eV for TiSi₂ and Si–O nearest across (its joined cell's furthest atom, of O, moved 2.98 Å; less sure, for charge in r²SCAN's own bands, a rearranged joined cell and the start of a reaction or of mixing)"], "bonding": "shortest distance across 1.67 Å (Ti–O, the film's atom first); contacts within 1.17 times their covalent radii and 0.7 Å of both atoms' shortest: Ti–O 8.0 per nm² at 1.67 Å", "structure": {"cell_A": [[3.532, 0.0, 0.0], [0.0, 3.532, 0.0], [0.0, 0.0, 46.08]], "symbols": "O Sr O O Sr O O Sr O O Sr O O Sr O O Sr O Si Si Ti Si Si Ti Si Si Ti Si Si Ti", "substrate_atoms": 18, "positions_from_the_learned_potential_A": [[3.53, 3.52, 6.77], [1.76, 1.76, 7.57], [3.53, 3.53, 8.28], [1.76, 1.77, 10.12], [3.53, 0.0, 10.87], [1.77, 1.77, 11.61], [0.0, 0.0, 13.44], [1.77, 1.77, 14.19], [0.0, 0.0, 14.93], [1.77, 1.77, 16.76], [0.0, 0.0, 17.51], [1.77, 1.77, 18.26], [0.0, 0.0, 20.08], [1.76, 1.77, 20.98], [3.52, 3.53, 21.53], [1.76, 1.77, 23.47], [3.52, 3.53, 24.01], [3.51, 1.75, 26.02], [1.72, 1.77, 39.31], [3.49, 0.0, 39.29], [1.72, 0.0, 37.28], [3.49, 1.77, 36.79], [1.72, 1.77, 35.17], [3.49, 0.01, 34.55], [1.72, 0.01, 32.59], [3.49, 1.77, 32.58], [1.72, 1.77, 30.61], [3.49, 0.0, 30.02], [1.72, 0.0, 28.4], [3.49, 1.77, 27.69]], "relaxed_positions_A": [[3.53, 3.52, 6.77], [1.76, 1.76, 7.57], [3.53, 3.53, 8.28], [1.76, 1.77, 10.12], [3.53, 0.0, 10.87], [1.77, 1.77, 11.61], [0.0, 0.0, 13.44], [1.77, 1.77, 14.19], [0.0, 0.0, 14.93], [1.77, 1.77, 16.76], [0.0, 0.0, 17.51], [1.77, 1.77, 18.26], [0.0, 0.0, 20.08], [1.76, 1.77, 20.96], [3.53, 3.53, 21.54], [1.75, 1.77, 23.45], [3.52, 3.53, 24.0], [3.5, 1.77, 26.02], [1.72, 1.77, 39.32], [3.49, 0.0, 39.31], [1.72, 0.0, 37.29], [3.49, 1.77, 36.81], [1.73, 1.77, 35.18], [3.49, 0.0, 34.56], [1.73, 0.0, 32.6], [3.49, 1.77, 32.6], [1.73, 1.77, 30.61], [3.49, 0.0, 29.99], [1.73, 0.0, 28.39], [3.5, 1.77, 27.69]], "largest_force_eV_per_A": 0.031}, "notes_on_the_results": {"warnings": ["The Fermi level has reached r²SCAN's own valence band, whose carriers hold it back, so the barriers are less sure. The edges are read just behind the relaxed atoms.", "The joined cell has rearranged, moving an atom of O in SrO₂ by 2.1 Å, and another search could end elsewhere.", "The crystals have begun to react or mix, and the values include that. These atoms have lost at least half of their shortest bonds to their own crystal, and are bonded to the other: 1 O of SrO₂ (from O to Ti)."]}, "run_times": ["structure search with the learned potential PET-MAD and D3 (30 atoms): 77 s on 16 vCPUs (AMD EPYC).", "r²SCAN+rVV10 potentials and edges of a bulk crystal in our DFT code (3 atoms): 7 s on 16 vCPUs (Intel Xeon).", "HSE06 band edges of a bulk crystal in our DFT code (3 atoms): 8 s on 16 vCPUs (Intel Xeon).", "r²SCAN+rVV10 relaxation of a slab in our DFT code, 7 runs (12 to 30 atoms): 23 to 185 s each on 16 vCPUs (AMD EPYC, Intel Xeon).", "r²SCAN+rVV10 single point of a slab in our DFT code, 7 runs (12 to 30 atoms): 11 to 102 s each on 16 vCPUs (Intel Xeon)."]}